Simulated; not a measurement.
{"formula": "TiMn2Rh3", "space_group": "Cmmm", "property": "magnetic ground state among collinear orders", "method": {"name": "r²SCAN", "program": "dft", "known_error": "On metals of V to Ni other than oxides and halides in our tests, it told rightly whether a magnet has a net moment or is an antiferromagnet in 82 of 96, made strong magnets' net moments 14% too large on average, and gave moments to 13 of 22 that have no magnetic order. Its competing phases and elements may have used any of our builds. Put on one zero, their energies agreed within 0.13 meV per atom in nine of ten, but about one magnetic run in fifty ended in another state."}, "notes": ["The moments are spins alone, and a site's is that within a sphere whose radius is about 0.4 of its atom's shortest bond.", "A label such as Mn1 counts that element's sites, in the structure's order.", "The polarisation is averaged over about 0.1 eV.", "Moments that are too large can reverse the polarisation's sign, as they do in iron.", "In our tests r²SCAN made most magnetic metals' net moments too large, a few by over half. A weak moment can be several times too large, and even a large one may not be real.", "r²SCAN's large moments on Mn made several metals' volumes over 5% too large in our tests."], "caution": "Some of these results are doubtful; see the notes after them.", "values": {"magnetic_order": "ferromagnetic", "kind_of_order_is_decided_in_this_method": true, "net_moment_μB_per_formula_unit": 9.24, "magnetisation_T": 1.26, "site_moments_μB": {"Ti": -0.14, "Mn1": 3.86, "Mn2": 4.0, "Mn3": 3.98, "Rh1": 0.57, "Rh2": 0.49}, "spin_polarisation_at_fermi_level_percent": 41, "list_of_orders": [{"order": "parallel spins", "energy_meV_per_magnetic_atom": 0}, {"order": "spins opposed in none of the Mn3–Mn3 pairs at 3.05 Å, none of the Mn2–Mn3 pairs at 3.06 Å and half of the Mn1–Mn2 pairs at 3.06 Å", "energy_meV_per_magnetic_atom": 60}, {"order": "spins opposed in none of the Mn3–Mn3 pairs at 3.05 Å, all of the Mn2–Mn3 pairs at 3.06 Å and all of the Mn1–Mn2 pairs at 3.06 Å", "energy_meV_per_magnetic_atom": 61}, {"order": "spins opposed in all of the Mn3–Mn3 pairs at 3.05 Å, none of the Mn2–Mn3 pairs at 3.06 Å and none of the Mn1–Mn2 pairs at 3.06 Å", "energy_meV_per_magnetic_atom": 74}]}, "structure": {"cell": {"a": 4.328, "b": 12.947, "c": 6.114}, "sites": [["Ti", "4i", 0, 0.3374, 0], ["Mn", "2a", 0, 0, 0], ["Mn", "2d", 0, 0, 0.5], ["Mn", "4j", 0, 0.3332, 0.5], ["Rh", "4l", 0, 0.5, 0.2478], ["Rh", "8n", 0, 0.169, 0.2426]], "relaxed_in": "r²SCAN", "starting_structure": "a guess, made by putting other elements into another crystal's structure, and relaxing or resizing it with learned potentials"}, "ground_state": {"method": "r²SCAN", "program": "dft", "energy_above_hull_meV_per_atom": 0}, "notes_on_the_results": {"notes": ["By their coarse meshes of k-points, the list's energies can be several meV off.", "This is the lowest state found from 20 collinear starts. The list's distances and energies, per Mn, are from rougher runs with fewer k-points, on the structure relaxed from parallel spins. With the two compared states relaxed and with the full k-points, the best other state (spins opposed in none of the Mn3–Mn3 pairs at 3.05 Å, all of Mn2–Mn3 at 3.06 Å and all of Mn1–Mn2 at 3.06 Å) lies 56 meV per Mn higher. The list leaves out further states, from +77 up."]}}